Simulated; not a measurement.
{"material": "Pa-3 PdAs₂(100) on Fm-3m GeTe(100)", "family": "metals on semiconductors and insulators", "design": {"substrate": "GeTe Fm-3m", "film": "PdAs2", "fit": 1}, "method": "One abrupt interface between two stoichiometric slabs in vacuum, at 0 K, with the film strained to the substrate. Indices are on the axes of each space group's standard setting. Each crystal was relaxed beforehand in r²SCAN+rVV10 in VASP. The learned potential PET-MAD ranked its faces and endings, and with D3 chose the arrangement, and but for magnetic metals and some other magnets set the film's thinning and inner displacements and each slab's far face, which DFT holds as they are. r²SCAN+rVV10 in our DFT code (PAW, 480 eV, dipole correction) relaxed up to 6 Å on each side of the interface, and the same atoms of each slab alone, for up to three pairs of endings. The values are those of the pair with the highest work of separation less the cost of its two cuts, which is the potential's less what the bare slabs gain in DFT. Band edges are those of the unstrained bulk crystals in HSE06, plus any spin–orbit shift from r²SCAN in VASP, lined up by the atoms' potentials in each slab's middle, and followed to the interface along any field there.", "check_against_measurements": {"summary": "The barriers were compared with published measurements on 249 pairs, whatever face was measured and with a pair's two barriers related by its measured gap, and were 0.45 eV off for electrons and 0.53 for holes (root mean square), with the largest misses on wide gaps. Their differences between two substrates under one metal beat predicting none, though for electrons only narrowly without the gaps of over 5 eV, but those between two metals on one substrate didn't: they were 0.44 eV off against 0.38, though 70% of those measured at 0.2 eV or more had the right sign. The works were compared with those of 62 pairs, mostly from liquid drops on ceramics or glass and then raised by 28% (the median by which the solid metals' calculated surface energies exceed their liquids' measured surface tensions), and were 0.76 J/m² too high on average, most of all on nitrides, SiC and diamond, and their differences were worse than predicting none (1.04 against 0.54 J/m²). The dipole is unchecked. Where two metals' barriers were calculated to differ by 0.65 eV or more, the measured difference was typically a third of that, so a ranking of metals is the calculation's, and may not hold in real contacts. The 25 electron barriers that were calculated at 0.6 eV or less, with 1.5 eV or more for holes, were 0.5 eV too low on average. About a fifth of the library was added after this comparison: most of its magnets, ordered alloys and semimetals, every crystal of over 24 atoms, and those with Pr, Nd or a noble gas. Eleven electron barriers with those metals, seven of them Cr's, were then 0.77 eV off, or 0.43 without Cr on BN, which was 2.2 eV too low. Three more were stopped unfinished.", "properties": {"electron barrier": {"bar": "missed, with an error in a change of substrate of 0.63 eV, against a bar of 0.40 and 1.31 for predicting no change", "least_change_taken_as_resolved": "0.65 eV"}, "hole barrier": {"bar": "missed, with an error in a change of substrate of 0.80 eV, against a bar of 0.40 and 1.71 for predicting no change", "least_change_taken_as_resolved": "0.8 eV"}}, "failed": {"a barrier's change between two metals on one substrate": "an error of 0.44 eV, against a bar of 0.40 and 0.38 for predicting no change", "work of separation": "an error in a change of 1.04 J/m², against a bar of 0.45 and 0.54 for predicting no change"}}, "known_limit": "Against measurements of liquid metals on crystals with a gap, this method's works of separation did worse than predicting no change. They are those of ideal, clean faces, and can be many times the measured ones, above all on diamond, SiC and nitrides. Our DFT code often warns that a k-mesh, which is shifted off Γ, lacks the crystal's symmetry. For 107 bulk crystals with that warning, the HSE06 gaps were within 0.1 eV of VASP's. Its effect on the slabs is untested.", "warnings": ["Spin–orbit coupling may close or invert GeTe's gap, which these edges don't allow for, so they may be out by a few tenths of an eV.", "Nothing tests how far the two crystals would react in time, or whether this interface could be grown. Other faces, endings or oxygen contents can give very different values."], "caution": "Some of these results are doubtful; see the notes after them.", "substrate": {"formula": "GeTe", "space_group": "Fm-3m", "lattice_lengths_A": [5.945, 5.945, 5.945], "face": "(100)", "cells_in_the_ending": 1, "outer_planes_before_relaxing": "GeTe, GeTe at 3.0 Å", "on_the_relaxed_bare_face": "each element's outermost atom lies at a depth of 0.0 Å for Te and 0.2 Å for Ge", "hse06_gap_eV": 0.28, "r2scan_rvv10_gap_without_spin_orbit_coupling_eV": 0.12, "spin_orbit_coupling_included": true, "bare_ionisation_energy_eV": 4.3, "bare_electron_affinity_eV": 4.02}, "film": {"formula": "PdAs2", "space_group": "Pa-3", "lattice_lengths_A": [6.01, 6.01, 6.01], "face": "(100)", "cells_in_the_ending": 1, "outer_planes_before_relaxing": "As₂, Pd₂ at 0.7 Å, As₂ at 1.4 Å", "on_the_relaxed_bare_face": "each element's outermost atom lies at a depth of 0.0 Å for As and 0.8 Å for Pd", "note": "The lattice lengths are the unstrained crystal's, and the bare levels the strained film's.", "bare_work_function_eV": 5.21}, "fit": "1 cell of PdAs₂(100) on 2 of GeTe(100), with [001] along [001], in 35.3 Å² and 56 atoms; the film is strained by −1.1% and −1.1% in the plane and +0.8% along its normal", "values": {"electron_barrier_eV": 0.5, "hole_barrier_eV": -0.22, "work_of_separation_J_per_m2": 1.06, "shortest_distance_across_A": 2.52, "interface_dipole_eV": 0.69}, "standard_errors": {"electron_barrier_eV": 0.22, "hole_barrier_eV": 0.22, "interface_dipole_eV": 0.22}, "definitions": {"electron_barrier_eV": "The substrate's conduction edge less the Fermi level.", "hole_barrier_eV": "The Fermi level less the substrate's valence edge.", "work_of_separation_J_per_m2": "The energy to part the interface into two relaxed slabs, with the film still strained.", "shortest_distance_across_A": "The shortest distance between an atom of the substrate and one of the film.", "interface_dipole_eV": "How far joining raises the film's levels against the substrate's, from where a common vacuum level puts them.", "standard_errors": "Rough allowances for tied endings, a field in a slab, charge in r²SCAN's bands or a semimetal's gap on the k-mesh. They aren't statistical, and leave out the method's own error."}, "search": ["the learned potential PET-MAD, with D3's dispersion, relaxed 32 placings, and has a work of separation of 1.17 J/m² for this one", "GeTe ends, before relaxing and in one cell of its face, in GeTe, GeTe at 3.0 Å", "PdAs₂ ends, before relaxing and in one cell of its face, in As₂, Pd₂ at 0.7 Å, As₂ at 1.4 Å"], "other_endings": [], "bonding": "shortest distance across 2.52 Å (As–Ge, the film's atom first); contacts within 1.17 times their covalent radii and 0.7 Å of both atoms' shortest: As–Ge 5.7 per nm² at 2.52–2.55 Å, Pd–Te 5.7 per nm² at 3.02–3.23 Å", "structure": {"cell_A": [[4.204, 4.204, 0.0], [-4.204, 4.204, 0.0], [0.0, 0.0, 48.0]], "symbols": "Ge Te Ge Te Ge Te Ge Te Ge Te Ge Te Ge Te Ge Te Ge Te Ge Te Ge Te Ge Te Ge Te Ge Te Ge Te Ge Te As As Pd Pd As As As As Pd Pd As As As As Pd Pd As As As As Pd Pd As As", "substrate_atoms": 32, "positions_from_the_learned_potential_A": [[2.1, 2.27, 7.3], [0.0, 8.29, 7.13], [-0.0, 0.09, 9.96], [-2.1, 6.2, 10.08], [2.1, 2.1, 13.11], [0.0, 0.0, 13.11], [0.0, 0.0, 16.08], [2.1, 2.1, 16.08], [2.1, 2.1, 19.05], [0.0, 0.0, 19.05], [0.0, 0.0, 22.02], [2.1, 2.1, 22.02], [-2.14, 6.1, 25.08], [-4.19, 4.21, 24.91], [0.04, 7.98, 28.05], [2.01, 2.06, 28.11], [-2.1, 2.27, 7.3], [0.0, 4.08, 7.13], [-0.0, 4.3, 9.96], [2.1, 6.2, 10.08], [2.1, 6.31, 13.11], [0.0, 4.2, 13.11], [-0.0, 4.2, 16.08], [2.1, 6.31, 16.08], [2.1, 6.31, 19.05], [-0.0, 4.2, 19.05], [-0.0, 4.2, 22.02], [2.1, 6.31, 22.02], [2.14, 6.07, 25.08], [-0.0, 4.22, 24.92], [-0.09, 3.91, 28.0], [2.16, 6.13, 27.96], [-1.3, 1.54, 40.87], [1.83, 2.61, 40.87], [-0.32, 7.86, 40.07], [-0.26, 3.59, 40.07], [0.88, 5.73, 39.56], [-2.39, 4.79, 39.56], [-0.32, 2.62, 37.83], [2.91, 3.59, 37.83], [-2.42, 5.69, 37.13], [1.78, 5.7, 37.13], [-0.32, 4.58, 36.43], [-3.54, 3.59, 36.43], [-1.44, 1.49, 34.83], [1.79, 2.47, 34.82], [-0.32, 7.8, 34.11], [-0.31, 3.59, 34.1], [0.81, 5.7, 33.43], [-2.41, 4.72, 33.41], [-0.3, 2.58, 31.77], [2.87, 3.61, 31.78], [-2.39, 5.68, 31.1], [1.78, 5.71, 31.13], [-0.27, 4.57, 30.47], [-3.54, 3.62, 30.5]], "relaxed_positions_A": [[2.1, 2.27, 7.3], [0.0, 8.29, 7.13], [-0.0, 0.09, 9.96], [-2.1, 6.2, 10.08], [2.1, 2.1, 13.11], [0.0, 0.0, 13.11], [0.0, 0.0, 16.08], [2.1, 2.1, 16.08], [2.1, 2.1, 19.05], [0.0, 0.0, 19.05], [0.0, 0.0, 22.02], [2.1, 2.1, 22.02], [-2.16, 6.08, 25.07], [-4.18, 4.18, 24.91], [0.04, 7.98, 28.06], [2.0, 2.08, 28.16], [-2.1, 2.27, 7.3], [0.0, 4.08, 7.13], [-0.0, 4.3, 9.96], [2.1, 6.2, 10.08], [2.1, 6.31, 13.11], [0.0, 4.2, 13.11], [0.0, 4.2, 16.08], [2.1, 6.31, 16.08], [2.1, 6.31, 19.05], [0.0, 4.2, 19.05], [0.0, 4.2, 22.02], [2.1, 6.31, 22.02], [2.13, 6.04, 25.08], [-0.0, 4.21, 24.92], [-0.08, 3.92, 28.01], [2.17, 6.13, 27.97], [-1.31, 1.53, 40.86], [1.83, 2.59, 40.86], [-0.32, 7.84, 40.06], [-0.26, 3.58, 40.06], [0.88, 5.71, 39.55], [-2.39, 4.78, 39.55], [-0.32, 2.6, 37.82], [2.91, 3.58, 37.82], [-2.42, 5.67, 37.13], [1.77, 5.68, 37.13], [-0.32, 4.56, 36.42], [-3.54, 3.58, 36.42], [-1.45, 1.48, 34.83], [1.78, 2.45, 34.82], [-0.34, 7.79, 34.1], [-0.32, 3.56, 34.1], [0.8, 5.67, 33.43], [-2.43, 4.71, 33.42], [-0.31, 2.57, 31.78], [2.87, 3.58, 31.8], [-2.4, 5.67, 31.11], [1.77, 5.69, 31.14], [-0.28, 4.56, 30.47], [-3.55, 3.61, 30.5]], "largest_force_eV_per_A": 0.022}, "notes_on_the_results": {"warnings": ["The Fermi level has reached r²SCAN's own valence band, whose carriers hold it back, so the barriers are less sure. The edges are read just behind the relaxed atoms.", "A negative barrier's size isn't reliable, since the edges were corrected after the charge had settled, and the k-mesh misses the band's extremum. It means that there is little or no barrier, and that the other is about the gap."]}, "run_times": ["structure search with the learned potential PET-MAD and D3 (56 atoms): 133 s on 16 vCPUs (AMD EPYC).", "r²SCAN+rVV10 potentials and edges of a bulk crystal in our DFT code (2 atoms): 3 s on 16 vCPUs (AMD EPYC).", "HSE06 band edges of a bulk crystal in our DFT code (2 atoms): 5 s on 16 vCPUs (AMD EPYC).", "r²SCAN+rVV10 relaxation of a slab in our DFT code, 3 runs (24 to 56 atoms): 54 to 180 s each on 16 vCPUs (AMD EPYC, Intel Xeon).", "r²SCAN+rVV10 single point of a slab in our DFT code, 3 runs (24 to 56 atoms): 41 to 178 s each on 16 vCPUs (Intel Xeon)."]}